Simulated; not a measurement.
{"property": "segregation of a dopant, solute or vacancy to a planar fault", "host": "WSi2", "host_structure": "C11b", "fault": "stacking fault on (1 1 0), with a shift of 1/4[1 -1 1]", "guest": "Cu on a site of W", "series": ["Guests on sites of W at the stacking fault on (1 1 0), with a shift of 1/4[1 -1 1] in C11b WSi2"], "definition": "A segregation energy is that of the cell with the guest at a site, less that with it at the reference, 12.5 Å from the fault's middle. A negative one means that the fault binds the guest.", "method": "r²SCAN, with plane waves and PAW, in a fixed periodic cell of 132 sites, in which the faults lie 25 Å apart and the guest 9.0 Å from its images. The learned potential PET-MAD, which knows no charge, relaxed 15 starts, with the guest or its neighbours pushed off each site. r²SCAN relaxed every atom, from each ideal site, keeping each start's symmetry. The plane waves faded out smoothly about a cutoff of 450 eV, with Gaussian smearing of 0.2 eV, and energies are taken to zero width. It was relaxed on 3×3×1 k-points, and its energy is on 8×8×2. The DFT code's search for lower electronic states ran on each final structure, on the coarser mesh, and included magnetic ones. PBEsol and RPBE repeated the main sites as single points on r²SCAN's structures, at 360 and 360 eV. The structures were scaled by 0.999 for PBEsol and 1.011 for RPBE, which brings the pure host to that functional's own volume. There is no spin–orbit coupling, and no vibration or temperature. Neighbours are listed out to 3.15 Å, or to 1.22 times the nearest one's distance if that is more.", "known_errors": "These segregation energies haven't been checked against measurements. Wider or longer cells, or denser k-meshes, moved the energies of ten substitutional solutes in nonmagnetic elemental metals by 0.005 eV (5%) on average, and at most by 0.02. Larger cells weren't tried in compounds. A search with three times the starts and no symmetry changed one of 13 cases drawn at random, none of them an interstitial, by over 0.01 eV. That was Ni in TiN, by 0.06, which can leave its site in several directions. A metal's expansion is an estimate, corrected by the finer mesh's stress and a guessed stiffness, and can differ by 0.05 Å from its relaxed structure's.", "segregation_energy_on_the_site_nearest_the_fault's_middle_eV": {"r2SCAN": 0.48, "PBEsol": 0.448, "RPBE": 0.418}, "agreement": "The methods agree on the sign. They span 0.062, or 14% of their mean size.", "lowest_site_near_the_fault": {"height_ang": -3.37, "segregation_energy_eV": {"r2SCAN": -0.319, "PBEsol": -0.289, "RPBE": -0.286}}, "sites": [{"height_ang": -1.12, "segregation_energy_eV": {"r2SCAN": 0.48, "PBEsol": 0.448, "RPBE": 0.418}, "r2SCAN": {"without_the_guest": {"neighbours_ang": "4 Si at 2.591, 2 Si at 2.602, 2 Si at 2.608, 2 Si at 2.636", "bader_charge_e": 0.06}, "neighbours_ang": "2 Si at 2.386, 2 Si at 2.584, 2 Si at 2.596, 2 Si at 2.668, 2 Si at 2.776, 2 W at 3.007", "move_off_the_site_ang": 0.29, "bader_charge_e": 0.0, "segregation_on_the_coarser_mesh_eV": 0.42}}, {"height_ang": -3.37, "segregation_energy_eV": {"r2SCAN": -0.319, "PBEsol": -0.289, "RPBE": -0.286}, "r2SCAN": {"without_the_guest": {"neighbours_ang": "8 Si at 2.611, 2 Si at 2.616", "bader_charge_e": 0.1}, "neighbours_ang": "2 Si at 2.409, 2 Si at 2.609, 2 Si at 2.616, 2 Si at 2.638, 2 Si at 2.881, 2 W at 2.980", "move_off_the_site_ang": 0.33, "bader_charge_e": -0.02, "segregation_on_the_coarser_mesh_eV": -0.332}}, {"height_ang": -5.64, "segregation_energy_eV": {"r2SCAN": 0.028}, "r2SCAN": {"without_the_guest": {"neighbours_ang": "2 Si at 2.604, 4 Si at 2.609, 4 Si at 2.617", "bader_charge_e": 0.08}, "neighbours_ang": "2 Si at 2.588, 4 Si at 2.603, 4 Si at 2.643", "move_off_the_site_ang": 0.06, "bader_charge_e": 0.07, "segregation_on_the_coarser_mesh_eV": 0.028}}, {"height_ang": -10.19, "segregation_energy_eV": {"r2SCAN": 0.011}, "r2SCAN": {"without_the_guest": {"neighbours_ang": "8 Si at 2.611, 2 Si at 2.613", "bader_charge_e": 0.08}, "neighbours_ang": "6 Si at 2.605, 2 Si at 2.625, 2 Si at 2.638", "move_off_the_site_ang": 0.02, "bader_charge_e": 0.07, "segregation_on_the_coarser_mesh_eV": 0.006}}, {"height_ang": 12.46, "role": "the reference", "stands_at_eV": 0.0, "r2SCAN": {"without_the_guest": {"neighbours_ang": "10 Si at 2.611", "bader_charge_e": 0.08}, "neighbours_ang": "4 Si at 2.604, 4 Si at 2.615, 2 Si at 2.637", "move_off_the_site_ang": 0.0, "bader_charge_e": 0.07}}], "relaxation_volume_at_the_reference_from_the_cell's_pressure_r2SCAN_ang3": 0.2, "clean_fault_r2SCAN": {"energy_mJ_per_m2": 518, "expansion_along_the_normal_ang": -0.06, "volume_for_each_site_ang3": 13.38}, "perfect_crystal_r2SCAN": {"space_group": "I4/mmm (139)", "unstrained_cell_to_which_the_indices_refer": {"a_ang": 3.211, "b_ang": 3.211, "c_ang": 7.804, "alpha": 90.0, "beta": 90.0, "gamma": 90.0}, "bulk_modulus_at_fixed_shape_and_sites_GPa": 237}, "structures_r2SCAN": {"about": "The atoms are those nearest the guest, in Å from it, with z along the fault's normal.", "cell_ang": [[9.029, 0.0, 0.0], [4.46, 7.85, 0.0], [-2.257, 0.0, 24.918]], "at_a_height_of_-1.12_ang": ["Cu 0.000 0.000 0.000", "Si 1.127 0.649 -2.000", "Si -1.131 -0.653 -1.997", "Si 2.195 1.319 0.336", "Si -2.196 -1.322 0.335", "Si 0.011 2.581 0.269", "Si -0.013 -2.583 0.268", "Si 2.292 -1.327 0.309", "Si -2.297 1.323 0.310", "Si -0.003 -1.265 2.471", "Si 0.000 1.260 2.473", "W -1.157 1.961 -1.963", "W 1.154 -1.966 -1.964", "W 2.263 0.021 2.554", "W -2.267 -0.023 2.554", "Si 1.108 3.273 -1.973", "Si -1.111 -3.278 -1.973", "Si 3.406 -0.656 -1.960", "Si -3.409 0.650 -1.959", "W -0.002 -0.002 -4.237", "Si 2.251 -2.598 2.538", "Si -2.256 2.596 2.538", "Si 2.254 2.600 2.537", "Si -2.257 -2.602 2.537", "W 3.363 1.953 -1.964", "W -3.368 -1.959 -1.965", "W 2.229 3.924 0.284", "W -4.516 -0.001 0.310", "W -2.285 3.923 0.307", "W -0.035 3.899 2.533"], "at_the_reference": ["Cu 0.000 0.000 0.000", "Si -2.242 1.324 0.000", "Si 2.242 -1.324 0.000", "Si -0.043 2.603 0.000", "Si 0.043 -2.603 0.000", "Si -1.099 -0.639 -2.285", "Si 1.099 0.639 2.285", "Si -1.099 -0.639 2.287", "Si 1.099 0.639 -2.287", "Si -2.279 -1.327 0.000", "Si 2.279 1.327 0.000", "W -1.141 1.962 2.270", "W -1.142 1.962 -2.270", "W 1.142 -1.962 2.270", "W 1.141 -1.962 -2.270", "Si -3.394 0.651 2.278", "Si 1.111 3.272 2.278", "Si -3.394 0.651 -2.278", "Si 1.111 3.273 -2.278", "Si -1.111 -3.273 2.278", "Si 3.394 -0.651 2.278", "Si -1.111 -3.272 -2.278", "Si 3.394 -0.651 -2.278", "W -3.360 -1.955 2.263", "W -3.360 -1.956 -2.263", "W 3.360 1.956 2.263", "W 3.360 1.955 -2.263", "W 2.230 3.925 0.000", "W 4.514 0.000 0.000", "W -2.284 3.925 0.000"]}, "run_times": ["r²SCAN relaxation of the perfect crystal, in the DFT code (3 atoms): 45 s on 8 vCPUs (AMD EPYC).", "a search of a boundary's structures on the learned potential PET-MAD (33 atoms): 40 s on 16 vCPUs (Intel Xeon).", "r²SCAN relaxation of a fault, with single points of it and of the perfect crystal, in the DFT code (33 atoms): 418 s on 16 vCPUs (AMD EPYC).", "a search of a guest's sites and forms on the learned potential PET-MAD (132 atoms): 52 s on 16 vCPUs (AMD EPYC).", "r²SCAN runs of the wide cell without a guest, in the DFT code, 2 runs (132 atoms): 127 to 252 s each on 16 vCPUs (AMD EPYC).", "r²SCAN relaxation and single point of a guest at one site, in the DFT code, 5 runs (132 atoms): 682 to 1,097 s each on 16 vCPUs (AMD EPYC, Intel Xeon).", "PBEsol search for the perfect crystal's volume, in the DFT code (3 atoms): 11 s on 8 vCPUs (AMD EPYC).", "PBEsol single points on r²SCAN's structures, in the DFT code, 3 runs (132 atoms): 334 to 552 s each on 16 vCPUs (AMD EPYC, Intel Xeon 6975P-C).", "RPBE search for the perfect crystal's volume, in the DFT code (3 atoms): 21 s on 8 vCPUs (AMD EPYC).", "RPBE single points on r²SCAN's structures, in the DFT code, 3 runs (132 atoms): 416 to 960 s each on 16 vCPUs (AMD EPYC, Intel Xeon, Intel Xeon 6975P-C)."]}